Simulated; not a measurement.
{"formula": "SrGaSbO", "space_group": "P6_3mc", "property": "surface energy and band edges", "of": {"face": "(0 0 0 1)", "terminations": ["Sr, with O at 0.62 Å beneath it as cut", "Sb, with Ga at 1.04 Å beneath it as cut"]}, "method": {"name": "r²SCAN on a slab", "program": "dft"}, "notes": ["The cut breaks 19.5 Sr–Sb (3.59 Å) bonds per nm², for the two new faces together.", "The slab's two sides differ, so its energy and stress are their means, and any pair of numbers is in the order of the terminations.", "The slab is bare and stoichiometric. A learned potential (PET-OMat) chose its cut.", "The values leave out spin–orbit coupling.", "The remaining notes are on the crystal's structure and ground state.", "The gap in r²SCAN is typically 20 to 30% too narrow, by our tests.", "With spin–orbit coupling a gap in r²SCAN is usually too narrow, so it needn't be nearer the real one than the gap without."], "caution": "Some of these results are doubtful; see the notes after them.", "structure": {"cell": {"a": 4.216, "c": 12.336}, "sites": [["Sr", "2b", "1/3", "2/3", 0], ["Ga", "2a", 0, 0, 0.2012], ["Sb", "2b", "1/3", "2/3", 0.2857], ["O", "2a", 0, 0, 0.0501]], "relaxed_in": "r²SCAN", "starting_structure": "a guess, made by putting other elements into another crystal's structure, and relaxing or resizing it with learned potentials", "slab": {"atoms": 16, "thickness_A": 24.7, "surface_cell": {"a": 4.22, "b": 4.22, "gamma": 120.0}}}, "values": {"mean_surface_energy_J_per_m2": null, "ionisation_energy_eV": null, "electron_affinity_eV": null}, "ground_state": {"method": "r²SCAN", "program": "dft", "energy_above_hull_meV_per_atom": 7, "magnetic_order": "none"}, "notes_on_the_results": {"notes": ["As cut, the slab seems to have an electric field inside, from a polar cut or from charge that passes between its sides, and it wasn't relaxed. Another termination of this face needn't have one. Such a field tilts a slab's levels, and makes its energy depend on its thickness. So its figures are unreliable, and none is given as a value.", "The remaining notes are on the crystal's structure and ground state.", "The crystal lies 7 meV per atom above another structure of this formula, one from our own calculations in space group R3m."], "on_the_method": {"known_error": "None applies, since it gives no value."}}, "run_times": {"this_property": ["The learned potential PET-OMat, first guess at the structure, which DFT may not use (8 atoms): 12 s on 4 vCPUs (AMD EPYC).", "The learned potential PET-OMat, screening and relaxations of candidate slabs, 4 runs (at most 128 atoms): from 23 s (1 face) to 5.0 min (13 faces) on 16 vCPUs, summing to 7.6 min.", "r²SCAN relaxation in a fixed cell, 7 runs (cell with vacuum): from 16 s (40 atoms, 6 k-points, 5 steps) to 2.7 min (40 atoms, 27 k-points, 8 steps) on 16 vCPUs, summing to 8.3 min.", "r²SCAN single point, 13 runs: from 9 s (8 atoms, 50 k-points) to 3.8 min (8 atoms, 1,235 k-points) on 4 vCPUs (Intel Xeon), summing to 12 min.", "r²SCAN single point, 7 runs (cell with vacuum): from 7 s (16 atoms, 169 k-points) to 4.6 min (40 atoms, 65 k-points) on 16 vCPUs, summing to 11 min.", "r²SCAN single point with band energies, 2 runs (cell with vacuum): 2.1 min (40 atoms, 10 k-points, bands at 21 k-points) and 2.4 min (64 atoms, 6 k-points, bands at 14 k-points) on 16 vCPUs (Intel Xeon).", "r²SCAN single point with band energies, 2 runs (8 atoms, bands at 1 k-point): 9 s (50 k-points) and 13 s (147 k-points) on 4 vCPUs (Intel Xeon).", "HSE06 single point with band energies (8 atoms, 147 k-points, bands at 1 k-point): 11 s on 16 vCPUs (AMD EPYC).", "HSE06 single point, 3 runs (cell with vacuum): from 40 s (40 atoms, 2 k-points) to 2.4 min (24 atoms, 10 k-points) on 16 vCPUs (Intel Xeon), summing to 4.0 min.", "Together these used 10 vCPU-hours.", "These runs were for 4 cuts of its faces together."]}}